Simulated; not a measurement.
{"material": "P6₃/mmc Pt₂B(0001) on Fm-3m PbS(100)", "family": "metals on semiconductors and insulators", "design": {"substrate": "PbS", "film": "Pt2B", "fit": 1}, "method": "One abrupt interface between two stoichiometric slabs in vacuum, at 0 K, with the film strained to the substrate. Indices are on the axes of each space group's standard setting. Each crystal was relaxed beforehand in r²SCAN+rVV10 in VASP. The learned potential PET-MAD ranked its faces and endings, and with D3 chose the arrangement, and but for magnetic metals and some other magnets set the film's thinning and inner displacements and each slab's far face, which DFT holds as they are. r²SCAN+rVV10 in our DFT code (PAW, 480 eV, dipole correction) relaxed up to 6 Å on each side of the interface, and the same atoms of each slab alone, for up to three pairs of endings. The values are those of the pair with the highest work of separation less the cost of its two cuts, which is the potential's less what the bare slabs gain in DFT. Band edges are those of the unstrained bulk crystals in HSE06, plus any spin–orbit shift, lined up by the atoms' potentials in each slab's middle, and followed to the interface along any field there. The spin–orbit shifts of PbS are HSE06's own, on that build. They're how far the whole zone's edges move, against the mean potential, when the coupling is turned on.", "check_against_measurements": {"summary": "The barriers were compared with published measurements on 249 pairs, whatever face was measured and with a pair's two barriers related by its measured gap, and were 0.45 eV off for electrons and 0.53 for holes (root mean square), with the largest misses on wide gaps. Their differences between two substrates under one metal beat predicting none, though for electrons only narrowly without the gaps of over 5 eV, but those between two metals on one substrate didn't: they were 0.44 eV off against 0.38, though 70% of those measured at 0.2 eV or more had the right sign. The works were compared with those of 62 pairs, mostly from liquid drops on ceramics or glass and then raised by 28% (the median by which the solid metals' calculated surface energies exceed their liquids' measured surface tensions), and were 0.76 J/m² too high on average, most of all on nitrides, SiC and diamond, and their differences were worse than predicting none (1.04 against 0.54 J/m²). The dipole is unchecked. Where two metals' barriers were calculated to differ by 0.65 eV or more, the measured difference was typically a third of that, so a ranking of metals is the calculation's, and may not hold in real contacts. The 25 electron barriers that were calculated at 0.6 eV or less, with 1.5 eV or more for holes, were 0.5 eV too low on average. About a fifth of the library was added after this comparison: most of its magnets, ordered alloys and semimetals, every crystal of over 24 atoms, and those with Pr, Nd or a noble gas. Eleven electron barriers with those metals, seven of them Cr's, were then 0.77 eV off, or 0.43 without Cr on BN, which was 2.2 eV too low. Three more were stopped unfinished.", "properties": {"electron barrier": {"bar": "missed, with an error in a change of substrate of 0.63 eV, against a bar of 0.40 and 1.31 for predicting no change", "least_change_taken_as_resolved": "0.65 eV"}, "hole barrier": {"bar": "missed, with an error in a change of substrate of 0.80 eV, against a bar of 0.40 and 1.71 for predicting no change", "least_change_taken_as_resolved": "0.8 eV"}}, "failed": {"a barrier's change between two metals on one substrate": "an error of 0.44 eV, against a bar of 0.40 and 0.38 for predicting no change", "work of separation": "an error in a change of 1.04 J/m², against a bar of 0.45 and 0.54 for predicting no change"}}, "known_limit": "Against measurements of liquid metals on crystals with a gap, this method's works of separation did worse than predicting no change. They are those of ideal, clean faces, and can be many times the measured ones, above all on diamond, SiC and nitrides. Our DFT code often warns that a k-mesh, which is shifted off Γ, lacks the crystal's symmetry. For 107 bulk crystals with that warning, the HSE06 gaps were within 0.1 eV of VASP's. Its effect on the slabs is untested.", "warnings": ["Nothing tests how far the two crystals would react in time, or whether this interface could be grown. Other faces, endings or oxygen contents can give very different values."], "caution": "Some of these results are doubtful; see the notes after them.", "substrate": {"formula": "PbS", "space_group": "Fm-3m", "lattice_lengths_A": [5.944, 5.944, 5.944], "face": "(100)", "cells_in_the_ending": 1, "outer_planes_before_relaxing": "PbS, PbS at 3.0 Å", "on_the_relaxed_bare_face": "each element's outermost atom lies at a depth of 0.0 Å for Pb and 0.0 Å for S", "hse06_gap_eV": 0.3, "r2scan_rvv10_gap_without_spin_orbit_coupling_eV": 0.59, "spin_orbit_coupling_included": true, "bare_ionisation_energy_eV": 4.4, "bare_electron_affinity_eV": 4.1}, "film": {"formula": "Pt2B", "space_group": "P6_3/mmc", "lattice_lengths_A": [2.923, 2.923, 10.326], "face": "(0001)", "cells_in_the_ending": 1, "outer_planes_before_relaxing": "Pt, B at 1.4 Å, Pt at 2.8 Å", "on_the_relaxed_bare_face": "each element's outermost atom lies at a depth of 0.0 Å for Pt and 1.4 Å for B", "note": "The lattice lengths are the unstrained crystal's, and the bare levels the strained film's.", "bare_work_function_eV": 5.43}, "fit": "12 cells of Pt₂B(0001) on 5 of PbS(100), with [11-20] along [001], in 88.3 Å² and 188 atoms; the film is strained by +1.7% and −2.2% in the plane and +0.4% along its normal", "values": {"electron_barrier_eV": null, "hole_barrier_eV": null, "work_of_separation_J_per_m2": 1.59, "shortest_distance_across_A": 2.41, "interface_dipole_eV": null}, "standard_errors": {"electron_barrier_eV": null, "hole_barrier_eV": null, "interface_dipole_eV": null}, "definitions": {"electron_barrier_eV": "The substrate's conduction edge less the Fermi level.", "hole_barrier_eV": "The Fermi level less the substrate's valence edge.", "work_of_separation_J_per_m2": "The energy to part the interface into two relaxed slabs, with the film still strained.", "shortest_distance_across_A": "The shortest distance between an atom of the substrate and one of the film.", "interface_dipole_eV": "How far joining raises the film's levels against the substrate's, from where a common vacuum level puts them.", "standard_errors": "Rough allowances for tied endings, a field in a slab, charge in r²SCAN's bands or a semimetal's gap on the k-mesh. They aren't statistical, and leave out the method's own error."}, "search": ["the learned potential PET-MAD, with D3's dispersion, relaxed 32 placings, and has a work of separation of 1.37 J/m² for this one", "PbS ends, before relaxing and in one cell of its face, in PbS, PbS at 3.0 Å", "Pt₂B ends, before relaxing and in one cell of its face, in Pt, B at 1.4 Å, Pt at 2.8 Å"], "other_endings": [], "bonding": "shortest distance across 2.41 Å (Pt–S, the film's atom first); contacts within 1.17 times their covalent radii and 0.7 Å of both atoms' shortest: Pt–S 5.7 per nm² at 2.41–2.43 Å, Pt–Pb 7.9 per nm² at 2.81–3.14 Å", "structure": {"cell_A": [[4.203, 4.203, 0.0], [-12.61, 8.407, 0.0], [0.0, 0.0, 50.4]], "symbols": "Pb S Pb S Pb S Pb S Pb S Pb S Pb S Pb S Pb S Pb S Pb S Pb S Pb S Pb S Pb S Pb S Pb S Pb S Pb S Pb S Pb S Pb S Pb S Pb S Pb S Pb S Pb S Pb S Pb S Pb S Pb S Pb S Pb S Pb S Pb S Pb S Pb S Pb S Pb S Pb S Pt B Pt Pt B Pt Pt B Pt Pt B Pt Pt B Pt Pt B Pt Pt B Pt Pt B Pt Pt B Pt Pt B Pt Pt B Pt Pt B Pt Pt B Pt Pt B Pt Pt B Pt Pt B Pt Pt B Pt Pt B Pt Pt B Pt Pt B Pt Pt B Pt Pt B Pt Pt B Pt Pt B Pt Pt B Pt Pt B Pt Pt B Pt Pt B Pt Pt B Pt Pt B Pt Pt B Pt Pt B Pt Pt B Pt Pt B Pt Pt B Pt Pt B Pt", "substrate_atoms": 80, "positions_from_the_learned_potential_A": [[-6.3, 10.51, 6.94], [-8.4, 8.41, 6.98], [-8.4, 8.4, 9.76], [-6.3, 10.51, 9.71], [-6.3, 10.51, 12.87], [-8.41, 8.41, 12.87], [-8.41, 8.41, 15.84], [-6.3, 10.51, 15.84], [-6.3, 10.51, 18.81], [-8.41, 8.41, 18.81], [-8.41, 8.41, 21.78], [-6.3, 10.51, 21.78], [-6.34, 10.49, 24.73], [-8.38, 8.43, 24.65], [-8.49, 8.33, 27.78], [-6.57, 10.47, 27.88], [-2.1, 6.31, 6.94], [-4.2, 4.21, 6.98], [-4.2, 4.2, 9.76], [-2.1, 6.3, 9.71], [-2.1, 6.3, 12.87], [-4.2, 4.2, 12.87], [-4.2, 4.2, 15.84], [-2.1, 6.3, 15.84], [-2.1, 6.3, 18.81], [-4.2, 4.2, 18.81], [-4.2, 4.2, 21.78], [-2.1, 6.3, 21.78], [-2.07, 6.36, 24.72], [-4.21, 4.18, 24.63], [-4.11, 4.28, 27.7], [-1.83, 6.47, 27.84], [-6.3, 6.31, 6.94], [-4.2, 8.41, 6.98], [-4.2, 8.4, 9.76], [-6.3, 6.3, 9.71], [-6.3, 6.3, 12.87], [-4.2, 8.41, 12.87], [-4.2, 8.41, 15.84], [-6.3, 6.3, 15.84], [-6.3, 6.3, 18.81], [-4.2, 8.41, 18.81], [-4.2, 8.41, 21.78], [-6.3, 6.3, 21.78], [-6.35, 6.27, 24.73], [-4.16, 8.43, 24.65], [-4.37, 8.33, 27.81], [-6.47, 6.02, 27.94], [-10.5, 10.51, 6.94], [0.01, 0.01, 6.98], [-8.4, 12.61, 9.76], [-10.5, 10.51, 9.71], [2.1, 2.1, 12.87], [0.0, 0.0, 12.87], [0.0, 0.0, 15.84], [2.1, 2.1, 15.84], [2.1, 2.1, 18.81], [0.0, 0.0, 18.81], [0.0, 0.0, 21.78], [-10.51, 10.51, 21.78], [2.14, 2.14, 24.72], [-8.42, 12.58, 24.64], [0.03, 0.13, 27.68], [2.26, 2.35, 27.82], [-2.1, 2.1, 6.94], [0.01, 4.21, 6.98], [0.0, 4.2, 9.76], [-2.1, 2.1, 9.71], [-2.1, 2.1, 12.87], [0.0, 4.2, 12.87], [0.0, 4.2, 15.84], [-2.1, 2.1, 15.84], [-2.1, 2.1, 18.81], [0.0, 4.2, 18.81], [0.0, 4.2, 21.78], [-2.1, 2.1, 21.78], [-2.15, 2.07, 24.7], [0.02, 4.22, 24.63], [-0.06, 4.16, 27.67], [-2.3, 1.93, 27.78], [2.38, 2.97, 43.46], [2.88, 4.58, 42.12], [2.39, 2.97, 40.66], [2.89, 4.57, 38.28], [2.4, 2.96, 36.89], [2.89, 4.57, 35.5], [2.37, 2.97, 33.02], [2.83, 4.56, 31.65], [2.36, 2.9, 30.22], [0.28, 0.87, 43.46], [0.78, 2.48, 42.12], [0.29, 0.87, 40.66], [0.79, 2.47, 38.28], [0.3, 0.86, 36.89], [0.79, 2.47, 35.5], [0.25, 0.88, 33.18], [0.73, 2.48, 31.77], [0.26, 0.84, 30.43], [-7.42, 10.68, 43.46], [-11.13, 8.09, 42.12], [-7.42, 10.68, 40.66], [-11.12, 8.08, 38.28], [-7.41, 10.67, 36.89], [-11.12, 8.08, 35.5], [-7.43, 10.69, 33.04], [-11.14, 8.12, 31.78], [-7.35, 10.69, 30.23], [-6.72, 7.87, 43.46], [-6.23, 9.49, 42.12], [-6.72, 7.88, 40.66], [-6.21, 9.48, 38.28], [-6.71, 7.87, 36.89], [-6.22, 9.48, 35.5], [-6.73, 7.88, 33.18], [-6.22, 9.47, 31.74], [-6.74, 7.92, 30.4], [-9.53, 8.57, 43.46], [-9.03, 10.19, 42.12], [-9.52, 8.58, 40.66], [-9.02, 10.18, 38.28], [-9.51, 8.57, 36.89], [-9.02, 10.18, 35.5], [-9.54, 8.61, 33.19], [-9.01, 10.22, 31.67], [-9.49, 8.56, 30.45], [-4.62, 9.98, 43.46], [-8.33, 7.39, 42.12], [-4.61, 9.98, 40.66], [-8.32, 7.38, 38.28], [-4.6, 9.97, 36.89], [-8.32, 7.38, 35.5], [-4.64, 10.0, 33.18], [-8.33, 7.4, 31.81], [-4.61, 9.94, 30.41], [-3.92, 7.17, 43.46], [-3.43, 8.79, 42.12], [-3.91, 7.18, 40.66], [-3.41, 8.78, 38.28], [-3.9, 7.17, 36.89], [-3.41, 8.78, 35.5], [-3.92, 7.18, 33.19], [-3.45, 8.8, 31.77], [-3.95, 7.21, 30.44], [-6.02, 5.07, 43.46], [-5.53, 6.69, 42.12], [-6.02, 5.08, 40.66], [-5.51, 6.68, 38.28], [-6.0, 5.06, 36.89], [-5.52, 6.68, 35.5], [-6.04, 5.09, 33.06], [-5.54, 6.72, 31.76], [-6.03, 5.15, 30.26], [-1.12, 6.47, 43.46], [-4.83, 3.88, 42.12], [-1.11, 6.48, 40.66], [-4.81, 3.87, 38.28], [-1.1, 6.47, 36.89], [-4.82, 3.87, 35.5], [-1.13, 6.48, 33.02], [-4.89, 3.89, 31.67], [-1.21, 6.47, 30.21], [-0.42, 3.67, 43.46], [0.08, 5.28, 42.12], [-0.41, 3.67, 40.66], [0.09, 5.28, 38.28], [-0.4, 3.66, 36.89], [0.09, 5.27, 35.5], [-0.43, 3.69, 33.18], [0.07, 5.34, 31.65], [-0.41, 3.7, 30.44], [-3.22, 4.37, 43.46], [-2.73, 5.99, 42.12], [-3.21, 4.37, 40.66], [-2.71, 5.98, 38.28], [-3.2, 4.36, 36.89], [-2.71, 5.98, 35.5], [-3.24, 4.37, 33.19], [-2.77, 5.97, 31.77], [-3.27, 4.37, 30.43], [1.68, 5.77, 43.46], [-2.03, 3.18, 42.12], [1.69, 5.78, 40.66], [-2.01, 3.17, 38.28], [1.7, 5.77, 36.89], [-2.01, 3.17, 35.5], [1.67, 5.78, 33.01], [-2.03, 3.22, 31.77], [1.7, 5.82, 30.2]], "relaxed_positions_A": [[-6.3, 10.51, 6.94], [-8.4, 8.41, 6.98], [-8.4, 8.4, 9.76], [-6.3, 10.51, 9.71], [-6.3, 10.51, 12.87], [-8.41, 8.41, 12.87], [-8.41, 8.41, 15.84], [-6.3, 10.51, 15.84], [-6.3, 10.51, 18.81], [-8.41, 8.41, 18.81], [-8.41, 8.41, 21.78], [-6.3, 10.51, 21.78], [-6.33, 10.49, 24.68], [-8.38, 8.42, 24.61], [-8.5, 8.36, 27.84], [-6.57, 10.49, 27.97], [-2.1, 6.31, 6.94], [-4.2, 4.21, 6.98], [-4.2, 4.2, 9.76], [-2.1, 6.3, 9.71], [-2.1, 6.3, 12.87], [-4.2, 4.2, 12.87], [-4.2, 4.2, 15.84], [-2.1, 6.3, 15.84], [-2.1, 6.3, 18.81], [-4.2, 4.2, 18.81], [-4.2, 4.2, 21.78], [-2.1, 6.3, 21.78], [-2.08, 6.35, 24.68], [-4.21, 4.18, 24.6], [-4.07, 4.27, 27.75], [-1.82, 6.48, 27.94], [-6.3, 6.31, 6.94], [-4.2, 8.41, 6.98], [-4.2, 8.4, 9.76], [-6.3, 6.3, 9.71], [-6.3, 6.3, 12.87], [-4.2, 8.41, 12.87], [-4.2, 8.41, 15.84], [-6.3, 6.3, 15.84], [-6.3, 6.3, 18.81], [-4.2, 8.41, 18.81], [-4.2, 8.41, 21.78], [-6.3, 6.3, 21.78], [-6.34, 6.27, 24.68], [-4.16, 8.44, 24.61], [-4.37, 8.3, 27.87], [-6.45, 6.0, 28.05], [-10.5, 10.51, 6.94], [0.01, 0.01, 6.98], [-8.4, 12.61, 9.76], [-10.5, 10.51, 9.71], [2.1, 2.1, 12.87], [0.0, 0.0, 12.87], [0.0, 0.0, 15.84], [2.1, 2.1, 15.84], [2.1, 2.1, 18.81], [0.0, 0.0, 18.81], [0.0, 0.0, 21.78], [-10.51, 10.51, 21.78], [2.14, 2.13, 24.67], [-8.41, 12.59, 24.6], [0.04, 0.17, 27.72], [2.29, 2.37, 27.91], [-2.1, 2.1, 6.94], [0.01, 4.21, 6.98], [0.0, 4.2, 9.76], [-2.1, 2.1, 9.71], [-2.1, 2.1, 12.87], [0.0, 4.2, 12.87], [0.0, 4.2, 15.84], [-2.1, 2.1, 15.84], [-2.1, 2.1, 18.81], [0.0, 4.2, 18.81], [0.0, 4.2, 21.78], [-2.1, 2.1, 21.78], [-2.14, 2.08, 24.66], [0.02, 4.21, 24.59], [-0.08, 4.14, 27.71], [-2.32, 1.89, 27.88], [2.39, 2.94, 43.5], [2.89, 4.56, 42.16], [2.4, 2.95, 40.7], [2.9, 4.55, 38.32], [2.41, 2.93, 36.93], [2.9, 4.55, 35.54], [2.37, 2.97, 33.03], [2.83, 4.55, 31.67], [2.37, 2.87, 30.27], [0.29, 0.84, 43.5], [0.78, 2.45, 42.16], [0.3, 0.84, 40.7], [0.8, 2.44, 38.32], [0.31, 0.83, 36.93], [0.8, 2.44, 35.54], [0.24, 0.9, 33.21], [0.73, 2.48, 31.79], [0.26, 0.83, 30.46], [-7.42, 10.65, 43.5], [-11.13, 8.06, 42.16], [-7.41, 10.65, 40.7], [-11.11, 8.05, 38.32], [-7.4, 10.64, 36.93], [-11.11, 8.05, 35.54], [-7.42, 10.68, 33.05], [-11.15, 8.12, 31.83], [-7.31, 10.67, 30.28], [-6.72, 7.85, 43.5], [-6.22, 9.46, 42.16], [-6.71, 7.85, 40.7], [-6.21, 9.45, 38.32], [-6.7, 7.84, 36.93], [-6.21, 9.45, 35.54], [-6.74, 7.88, 33.21], [-6.22, 9.46, 31.78], [-6.76, 7.92, 30.42], [-9.52, 8.55, 43.5], [-9.02, 10.16, 42.16], [-9.51, 8.55, 40.7], [-9.01, 10.15, 38.32], [-9.5, 8.54, 36.93], [-9.01, 10.15, 35.54], [-9.56, 8.62, 33.22], [-9.0, 10.2, 31.71], [-9.49, 8.54, 30.48], [-4.61, 9.95, 43.5], [-8.32, 7.36, 42.16], [-4.61, 9.95, 40.7], [-8.31, 7.35, 38.32], [-4.6, 9.94, 36.93], [-8.31, 7.35, 35.54], [-4.65, 10.0, 33.21], [-8.34, 7.39, 31.86], [-4.61, 9.94, 30.43], [-3.91, 7.14, 43.5], [-3.42, 8.76, 42.16], [-3.91, 7.15, 40.7], [-3.4, 8.75, 38.32], [-3.9, 7.14, 36.93], [-3.41, 8.75, 35.54], [-3.93, 7.18, 33.23], [-3.46, 8.79, 31.83], [-3.97, 7.22, 30.48], [-6.02, 5.04, 43.5], [-5.52, 6.66, 42.16], [-6.01, 5.05, 40.7], [-5.51, 6.65, 38.32], [-6.0, 5.04, 36.93], [-5.51, 6.65, 35.54], [-6.04, 5.09, 33.07], [-5.55, 6.73, 31.82], [-6.08, 5.19, 30.31], [-1.11, 6.44, 43.5], [-4.82, 3.86, 42.16], [-1.1, 6.45, 40.7], [-4.81, 3.85, 38.32], [-1.09, 6.44, 36.93], [-4.81, 3.85, 35.54], [-1.13, 6.48, 33.04], [-4.9, 3.89, 31.71], [-1.26, 6.49, 30.28], [-0.41, 3.64, 43.5], [0.08, 5.26, 42.16], [-0.4, 3.65, 40.7], [0.1, 5.25, 38.32], [-0.39, 3.64, 36.93], [0.1, 5.25, 35.54], [-0.44, 3.69, 33.21], [0.06, 5.32, 31.69], [-0.42, 3.71, 30.46], [-3.21, 4.34, 43.5], [-2.72, 5.96, 42.16], [-3.21, 4.35, 40.7], [-2.7, 5.95, 38.32], [-3.19, 4.34, 36.93], [-2.71, 5.95, 35.54], [-3.24, 4.36, 33.22], [-2.79, 5.97, 31.84], [-3.3, 4.39, 30.47], [1.69, 5.74, 43.5], [-2.02, 3.15, 42.16], [1.7, 5.75, 40.7], [-2.0, 3.15, 38.32], [1.71, 5.74, 36.93], [-2.01, 3.15, 35.54], [1.68, 5.77, 33.03], [-2.04, 3.22, 31.8], [1.69, 5.83, 30.27]], "largest_force_eV_per_A": 0.032}, "notes_on_the_results": {"warnings": ["Spin–orbit coupling may close or invert PbS's gap, so its edges may be out by a few tenths of an eV.", "The comparison with measurements had no search of the whole zone, and took every spin–orbit shift from r²SCAN, so it doesn't test how the edges of PbS are found here."], "why_null": "Values of electron_barrier_eV, hole_barrier_eV and interface_dipole_eV that aren't known to be sound are left out."}, "run_times": ["structure search with the learned potential PET-MAD and D3 (188 atoms): 199 s on 16 vCPUs (AMD EPYC).", "r²SCAN+rVV10 potentials and edges of a bulk crystal in our DFT code (2 atoms): 5 s on 16 vCPUs (AMD EPYC).", "HSE06 band edges of a bulk crystal in our DFT code (2 atoms): 8 s on 16 vCPUs (AMD EPYC).", "r²SCAN+rVV10 relaxation of a slab in our DFT code, 3 runs (80 to 188 atoms): 32 to 785 s each on 16 vCPUs (AMD EPYC).", "r²SCAN+rVV10 single point of a slab in our DFT code (188 atoms): 261 s on 60 vCPUs (Intel Xeon).", "r²SCAN+rVV10 single point of a slab in our DFT code, 2 runs (80 to 108 atoms): 50 to 115 s each on 16 vCPUs (AMD EPYC).", "HSE06 band edges of PbS, at listed points and over the zone, in our DFT code (2 atoms): 9 s on 16 vCPUs (AMD EPYC).", "HSE06 band edges of PbS over the zone, without and with spin–orbit coupling, each started from r²SCAN, in our DFT code (2 atoms): 54 s on 16 vCPUs (Intel Xeon)."]}